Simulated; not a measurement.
{"property": "how strain changes a point defect's energies", "host": "zinc-blende GaAs", "formula": "GaAs", "defect": "S on a site of As paired with Zn on a site of Ga", "symbol": "S_As–Zn_Ga", "method": "Plane-wave PAW DFT, in a supercell of 256 sites with one k-point away from Γ, Gaussian smearing of 0.01 eV and no symmetry, at 0 K and without vibrations, dispersion or spin–orbit coupling. Each charge starts from its own lowest site, structure and spin, which a search of many sites, rebonded shapes and random moves had found in r²SCAN and HSE06, without strain and with an older build. HSE06 relaxed the atoms to 0.005 eV/Å without strain, and to 0.01 at each strain of the series. DD-r²SCAN and r²SCAN each moved the atoms again, without strain. Each method has its own lattice and elastic constants, and its cutoff's middle is 390 eV in HSE06, 450 eV in DD-r²SCAN and 450 eV in r²SCAN. DD-r²SCAN is a dielectric-dependent global hybrid on r²SCAN, whose 8.6% of exact exchange is the inverse of r²SCAN's optical permittivity. G₀W₀ gives only the slope of the host's gap, on r²SCAN's orbitals and lattice and among 6×6×6 k-points, and warned that its gap or screening isn't converged. Each relaxed cell was searched for lower electronic states. A strained one starts from the unstrained structure and magnetic order, so another form may come lower under strain. Dipoles come from the stress less the perfect supercell's, averaged over the defect's own symmetry.", "known_error": "Against measurements, and as a share of their mean size, HSE06 missed the volumes of 12 dopants in Si, Ge, GaAs and diamond by 20% on average, the pressure shifts of 16 levels in Si, Ge, GaAs and InP by 19%, and the traceless dipoles of 6 defects in Si and diamond by 26%, with every clear sign right. Most of those levels' shifts are largely the band's own. No other host was checked, and so no oxide or nitride.", "definitions": "Strain and stress are positive in tension. The conventional cell's a lies along x and its b in the plane of x and y, and tensors are listed as xx, yy, zz, yz, xz and xy. The elastic dipole is minus the formation energy's slope in the strain, with the atoms' chemical potentials fixed. The relaxation volume is that energy's slope in the pressure, where 1 Å³ is 6.24 meV/GPa. It's the crystal's change of volume at a fixed number of sites. An atom's listed neighbours are only its nearest, and may leave out bonds that are over about a tenth longer. Under biaxial strain the crystal is a film on the named plane with a free face, and under uniaxial stress a bar along the named direction with free sides, both by linear elasticity. Slopes are for the printed orientation under each equivalent plane or direction. The series takes at each sign the one that lowers the energy most, as if the defect could turn.", "notes": [], "host_crystal": {"space_group": "F-43m", "a_b_c_Å": {"HSE06": [5.684, 5.684, 5.684], "DD-r²SCAN": [5.658, 5.658, 5.658], "r²SCAN": [5.668, 5.668, 5.668]}, "volume_per_atom_Å3": {"HSE06": 22.95, "DD-r²SCAN": 22.64, "r²SCAN": 22.76}, "bulk_modulus_GPa": {"HSE06": 72, "DD-r²SCAN": 75, "r²SCAN": 72}, "elastic_constants_in_HSE06_GPa": {"C11": 117, "C12": 50, "C44": 60}, "band_gap_eV": {"HSE06": 1.28, "DD-r²SCAN": 1.4, "r²SCAN": 0.96}, "gap_under_pressure_meV_per_GPa": {"HSE06": 117.0, "DD-r²SCAN": 113.9, "r²SCAN": 110.7, "G₀W₀": 123.9}}, "states": [{"charge": 0, "net_spin_μB": 0, "structure_in_HSE06": {"point_group_within_0.04_Å": "3m", "in_words": "One Zn has 3 As at 2.44 Å and 1 S at 2.52 Å, and lies on a site of Ga, which in the perfect crystal has 4 neighbours at a mean 2.46 Å. One S has 3 Ga at 2.44 Å and 1 Zn at 2.52 Å, and lies on a site of As, which in the perfect crystal has 4 neighbours at a mean 2.46 Å.", "nearest_atoms_Å": ["Zn -0.73 0.73 -0.73", "S 0.73 -0.73 0.73", "Ga 2.12 0.72 2.12", "Ga -0.72 -2.12 2.12", "As -2.13 -0.69 -2.13", "As 0.69 2.13 -2.13", "As -2.13 2.13 0.69", "Ga 2.12 -2.12 -0.72"]}, "Bader_charges_and_volumes_in_HSE06": "Zn +0.68 e and 15.7 Å³; S -0.99 e and 28.0 Å³; the perfect host's As -0.82 e and 29.4 Å³; the perfect host's Ga +0.82 e and 16.5 Å³", "elastic_dipole_eV": {"HSE06": [-2.0, -2.0, -2.0, 0.0, 0.0, 0.0], "DD-r²SCAN": [-2.2, -2.2, -2.2, 0.1, -0.1, 0.1], "r²SCAN": [-2.2, -2.2, -2.2, 0.1, -0.1, 0.1]}, "relaxation_volume_Å3": {"HSE06": -4.4, "DD-r²SCAN": -4.6, "r²SCAN": -4.9}, "slopes_of_the_formation_energy": {"meV_per_%_of_biaxial_strain": {"(0 0 1), (0 1 0), (1 0 0)": {"HSE06": 23, "DD-r²SCAN": 25, "r²SCAN": 25}}, "meV_per_%_of_strain_under_uniaxial_stress": {"[1 1 0], [1 -1 0], [1 0 -1], [0 1 1], [0 1 -1], [1 0 1]": {"HSE06": 11, "DD-r²SCAN": 12, "r²SCAN": 13}}}}], "agreement_of_the_methods": "Each of the defect's volumes and slopes has 3 methods. Of the 3 that aren't close to zero, they agree on every sign, and their range is a median 10% of the largest size.", "series_in_HSE06": {"hydrostatic_pressure": {"volume_change_%": [-1.5, 0.0, 1.5], "pressure_GPa": [1.12, 0.0, -1.04], "band_gap_eV": [1.413, 1.285, 1.158], "charge_0": {"change_in_formation_energy_meV": [-31, 0, 28], "mean_distance_from_Zn_to_its_3_nearest_As_Å": [2.433, 2.444, 2.455], "mean_distance_from_S_to_its_3_nearest_Ga_Å": [2.428, 2.442, 2.456]}}, "biaxial_strain_on_(0 0 1)_unless_another_is_named": {"strain_%": [-2.0, -1.0, 0.0, 1.0, 2.0], "stress_GPa": [-2.67, -1.29, 0.0, 1.2, 2.32], "volume_change_per_unit_strain": 1.15, "band_gap_eV": [1.392, 1.342, 1.285, 1.114, 0.947], "charge_0": {"change_in_formation_energy_meV": [-57, -26, 0, 20, 36], "mean_distance_from_Zn_to_its_3_nearest_As_Å": [2.426, 2.435, 2.444, 2.454, 2.463], "mean_distance_from_S_to_its_3_nearest_Ga_Å": [2.421, 2.432, 2.442, 2.453, 2.463]}}, "uniaxial_stress_along_[1 1 0]_unless_another_is_named": {"strain_%": [-1.0, 0.0, 1.0], "stress_GPa": [-1.25, 0.0, 1.19], "volume_change_per_unit_strain": 0.56, "band_gap_eV": [1.27, 1.285, 1.2], "charge_0": {"direction": ["[1 -1 0]", null, "[1 1 0]"], "change_in_formation_energy_meV": [-13, 0, 10], "mean_distance_from_Zn_to_its_3_nearest_As_Å": [2.441, 2.444, 2.451], "mean_distance_from_S_to_its_3_nearest_Ga_Å": [2.439, 2.442, 2.45]}}}, "run_times": ["HSE06 relaxation and search for lower states of the perfect supercell, in the DFT code (256 atoms): 90 s on one H200.", "HSE06 relaxation and search for lower states, in the DFT code (256 atoms): 106 s on one H100.", "HSE06 relaxations and searches for lower states under strain of the perfect supercell, in the DFT code, 4 runs (256 atoms): 169 to 311 s each on one H200.", "HSE06 relaxations and searches for lower states under strain, in the DFT code (256 atoms): 797 s on one H100.", "DD-r²SCAN relaxation and search for lower states of the perfect supercell, in the DFT code (256 atoms): 122 s on one H200.", "DD-r²SCAN relaxation and search for lower states, in the DFT code (256 atoms): 130 s on one H100.", "r²SCAN relaxation and search for lower states of the perfect supercell, in the DFT code (256 atoms): 281 s on 32 vCPUs (AMD EPYC).", "r²SCAN relaxation and search for lower states, in the DFT code (256 atoms): 577 s on 32 vCPUs (AMD EPYC 9755)."]}